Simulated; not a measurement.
{"property": "energy of slip along a plane", "host": "Si", "host_structure": "diamond-cubic", "slip": "slip by 1/2[1 -1 0] on (1 1 1), in the shuffle set", "condition": "+3% of normal strain", "series": ["The slip by 1/2[1 -1 0] on (1 1 1), in the shuffle set in diamond-cubic Si, by normal strain"], "definition": "It's the generalised stacking-fault energy: the excess over the perfect crystal, for each unit of area, as the crystal above a plane slips on that below. Its highest value is the unstable fault energy, and isn't a dislocation's Peierls barrier. On the straight path the atoms and the cell relax only along the normal. Its second half mirrors its first. On the free path they also relax sideways, at right angles to the vector. No atom relaxes along the vector, and the plane keeps its smallest cell, so a lower route may exist. The strain lies along the normal, with the plane's lattice held. Every functional's energy is at r²SCAN's constant normal stress, and counts the work done against that, which is most of the strain's effect, so their agreement on it says little.", "method": "r²SCAN, with plane waves and PAW, in a leaning periodic cell of 14 atoms with no vacuum, and one slip plane in its 23 Å. The learned potential PET-MAD mapped 143 shifts, up to 1.4 Å to either side of the straight path, in the unstrained neutral crystal. Its lowest route gave the free path's starts. The plane waves faded out smoothly about a cutoff of 300 eV, with Gaussian smearing of 0.05 eV, and energies are taken to zero width. It was relaxed on 7×7×1 k-points, and its energy is on 12×12×1. The DFT code's search for lower electronic states ran on each final structure, and included magnetic ones. HSE06, PBEsol and LDA repeated the highest points as single points on r²SCAN's structures, at 300, 300 and 300 eV. The structures were scaled by 0.998 for PBEsol and 0.992 for LDA, which brings the pure host to that functional's own volume. HSE06 took the coarser mesh, and its energies add r²SCAN's change from that to the finer one. There is no spin–orbit coupling, and no vibration or temperature. Neighbours are listed out to 2.88 Å, or to 1.22 times the nearest one's distance if that is more.", "known_errors": "The energy of slip hasn't been checked against measurements. Cells half as long again moved six curves' tops by 0.3% on average. A search on a wider grid, with about four times the points, found no lower unbroken path for any of 20 curves drawn at random. The effect of strain or of carriers hasn't been checked against measurements.", "geometry_r2SCAN": {"vector_in_the_printed_cells_ang": [1.925, -3.334, 0.0], "its_length_ang": 3.85, "gap_between_the_atomic_planes_ang": 2.408}, "straight_path": {"highest_energy_mJ_per_m2": {"r2SCAN": 1845, "HSE06": 1953, "PBEsol": 1528, "LDA": 1556}, "agreement": "The methods agree on the sign. They span 425, or 25% of their mean size.", "its_share_of_the_vector": 0.5, "steepest_slope_r2SCAN_GPa": 16.18, "curve_r2SCAN": {"share_of_the_vector": [0.071, 0.143, 0.214, 0.286, 0.357, 0.429, 0.5], "energy_mJ_per_m2": [56.9, 228, 512, 900, 1338, 1701, 1845], "restoring_stress_GPa": [4.14, 8.3, 12.32, 15.59, 15.32, 9.94, 0.0], "expansion_along_the_normal_ang": [0.01, 0.0, -0.01, -0.01, 0.04, 0.09, 0.09], "gap_on_the_mesh_eV": [0.71, 0.52, 0.3, 0.04, 0.0, 0.0, 0.0], "shortest_distance_across_the_plane_ang": ["Si–Si 2.42", "Si–Si 2.44", "Si–Si 2.48", "Si–Si 2.55", "Si–Si 2.66", "Si–Si 2.84", "Si–Si 3.04"]}, "at_the_highest_point_r2SCAN": {"on_the_coarser_mesh_mJ_per_m2": 1858, "nearest_inequivalent_atoms": [{"element": "Si", "height_ang": -5.3, "neighbours_ang": "3 Si at 2.374, 1 Si at 2.409", "bader_charge_e": -0.01}, {"element": "Si", "height_ang": -4.47, "neighbours_ang": "3 Si at 2.374, 1 Si at 2.423", "bader_charge_e": -0.01}, {"element": "Si", "height_ang": -2.05, "neighbours_ang": "3 Si at 2.388, 1 Si at 2.423", "bader_charge_e": 0.06}, {"element": "Si", "height_ang": -1.17, "neighbours_ang": "3 Si at 2.388", "bader_charge_e": -0.04}], "cell_ang": [[3.85, 0.0, 0.0], [1.925, 3.334, 0.0], [-0.962, -0.556, 22.751]], "atoms_ang": ["Si 0.000 0.000 1.158", "Si 1.925 1.111 1.993", "Si 1.925 1.111 4.402", "Si 3.850 2.223 5.237", "Si 3.850 2.223 7.660", "Si 0.000 0.000 8.534", "Si 2.887 1.667 10.880", "Si 4.812 2.778 11.754", "Si 4.812 2.778 14.177", "Si 0.962 0.556 15.012", "Si 0.962 0.556 17.421", "Si 2.887 1.667 18.256", "Si 2.887 1.667 20.665", "Si 4.812 2.778 21.500"]}}, "free_path": {"highest_energy_mJ_per_m2": {"r2SCAN": 1785, "HSE06": 1893, "PBEsol": 1467, "LDA": 1493}, "agreement": "The methods agree on the sign. They span 426, or 26% of their mean size.", "its_share_of_the_vector": 0.5, "curve_r2SCAN": {"share_of_the_vector": [0.071, 0.143, 0.214, 0.286, 0.357, 0.429, 0.5, 0.571, 0.643, 0.714, 0.786, 0.857, 0.929], "energy_mJ_per_m2": [56.9, 228, 510, 894, 1317, 1655, 1785, 1655, 1317, 894, 510, 228, 56.9], "restoring_stress_GPa": [4.14, 8.27, 12.24, 15.32, 14.49, 9.11, 0.0, -9.11, -14.49, -15.32, -12.24, -8.27, -4.14], "expansion_along_the_normal_ang": [0.01, 0.0, -0.01, -0.01, 0.03, 0.06, 0.06, 0.06, 0.03, -0.01, -0.01, 0.0, 0.01], "move_to_the_side_ang": [-0.01, -0.03, -0.07, -0.13, -0.28, -0.38, -0.45, -0.38, -0.28, -0.13, -0.07, -0.03, -0.01], "gap_on_the_mesh_eV": [0.7, 0.52, 0.28, 0.01, 0.0, 0.0, 0.0, 0.0, 0.0, 0.01, 0.28, 0.52, 0.7], "shortest_distance_across_the_plane_ang": ["Si–Si 2.42", "Si–Si 2.44", "Si–Si 2.48", "Si–Si 2.55", "Si–Si 2.66", "Si–Si 2.82", "Si–Si 3.02", "Si–Si 2.82", "Si–Si 2.66", "Si–Si 2.55", "Si–Si 2.48", "Si–Si 2.44", "Si–Si 2.42"]}, "at_the_highest_point_r2SCAN": {"on_the_coarser_mesh_mJ_per_m2": 1798, "nearest_inequivalent_atoms": [{"element": "Si", "height_ang": -5.29, "neighbours_ang": "3 Si at 2.375, 1 Si at 2.409", "bader_charge_e": 0.0}, {"element": "Si", "height_ang": -4.45, "neighbours_ang": "3 Si at 2.375, 1 Si at 2.419", "bader_charge_e": -0.01}, {"element": "Si", "height_ang": -2.04, "neighbours_ang": "1 Si at 2.366, 2 Si at 2.401, 1 Si at 2.419", "bader_charge_e": 0.06}, {"element": "Si", "height_ang": -1.16, "neighbours_ang": "1 Si at 2.366, 2 Si at 2.401", "bader_charge_e": -0.04}], "cell_ang": [[3.85, 0.0, 0.0], [1.925, 3.334, 0.0], [-1.354, -0.782, 22.719]], "atoms_ang": ["Si 0.087 0.050 1.172", "Si 2.013 1.162 2.007", "Si 2.017 1.164 4.417", "Si 3.941 2.276 5.252", "Si 3.842 2.218 7.669", "Si -0.030 -0.017 8.545", "Si 2.703 1.560 10.867", "Si 4.606 2.659 11.744", "Si 4.507 2.602 14.160", "Si 0.657 0.379 14.996", "Si 0.660 0.381 17.405", "Si 2.586 1.493 18.240", "Si 2.584 1.492 20.648", "Si 4.509 2.604 21.483"]}}, "perfect_crystal_r2SCAN": {"space_group": "Fd-3m (227)", "unstrained_cell_to_which_the_indices_refer": {"a_ang": 5.444, "b_ang": 5.444, "c_ang": 5.444, "alpha": 90.0, "beta": 90.0, "gamma": 90.0}, "bulk_modulus_at_fixed_shape_and_sites_GPa": 97, "unstrained_gap_eV": 0.77, "stress_xx_yy_zz_GPa_tension_positive": [1.1, 1.1, 5.7], "atoms": [{"element": "Si", "neighbours_ang": "3 Si at 2.373, 1 Si at 2.408", "bader_charge_e": 0.0}]}, "run_times": ["r²SCAN relaxation of the perfect crystal, in the DFT code (2 atoms): 6 s on 8 vCPUs (AMD EPYC).", "a search of paths of slip on the learned potential PET-MAD (8 atoms): 26 s on 16 vCPUs (AMD EPYC).", "r²SCAN single points of the perfect crystal, in the DFT code (14 atoms): 30 s on 8 vCPUs (AMD EPYC).", "r²SCAN relaxations and single points along a slip, in the DFT code, 3 runs (14 atoms): 15 to 181 s each on 16 vCPUs (AMD EPYC).", "HSE06 single points on r²SCAN's structures, in the DFT code (14 atoms): 14 s on one H100.", "PBEsol search for the perfect crystal's volume, in the DFT code (2 atoms): 4 s on 8 vCPUs (AMD EPYC).", "PBEsol single points on r²SCAN's structures, in the DFT code (14 atoms): 14 s on 16 vCPUs (AMD EPYC).", "LDA search for the perfect crystal's volume, in the DFT code (2 atoms): 4 s on 8 vCPUs (AMD EPYC).", "LDA single points on r²SCAN's structures, in the DFT code (14 atoms): 12 s on 16 vCPUs (AMD EPYC)."]}